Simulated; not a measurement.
{"formula": "LiVOF4", "space_group": "P2_1/c", "property": "Bader charges", "method": {"name": "r²SCAN, with Bader's analysis of the density", "program": "our DFT code", "known_error": "In our tests on over 100 crystals, our DFT code's and VASP's mean charges of an element differed by 0.01 e in the median, and by about 0.3 e at most, in perchlorates, where our DFT code's match a calculation with all the electrons."}, "notes": ["Sites are numbered by element in the order of the structure's list, and are given only where an element's atoms differ by 0.05 e or more.", "A Bader charge is not an oxidation state: in a salt it's usually smaller, and in an alloy it also counts how the atoms share the space.", "Our own script averages the atoms' charges, and gives any maximum of the density on a bond between two like atoms of a non-metal or metalloid to those atoms.", "The remaining notes are on the crystal's structure and ground state.", "In a chromate or an alkali metal's vanadate, the gap in r²SCAN can be too wide, as four were by 15 to 23% in our tests."], "values": {"mean_charges_e": {"Li": 0.93, "V": 2.46, "O": -0.7, "F": -0.67}, "charges_of_unlike_sites_e": {"F1": -0.69, "F2": -0.64, "F3": -0.63, "F4": -0.73}, "mean_basin_volumes_Å3": {"Li": 3.1, "V": 6.3, "O": 14.6, "F": 13.6}}, "structure": {"cell": {"a": 5.339, "b": 4.831, "c": 12.355, "beta": 99.83}, "sites": [["Li", "4e", 0.1587, 0.2022, 0.3633], ["V", "4e", 0.3185, 0.172, 0.1387], ["O", "4e", 0.1483, 0.5845, 0.5989], ["F", "4e", 0.0906, 0.1142, 0.6968], ["F", "4e", 0.2704, 0.1139, 0.5189], ["F", "4e", 0.3761, 0.5689, 0.3861], ["F", "4e", 0.4225, 0.0612, 0.2857]], "relaxed_in": "r²SCAN", "starting_structure": "a guess, made by putting other elements into another crystal's structure, and relaxing or resizing it with learned potentials"}, "ground_state": {"method": "r²SCAN", "program": "our DFT code", "energy_above_hull_meV_per_atom": 0, "magnetic_order": "none"}, "run_times": {"this_property": ["Our DFT code, r²SCAN single point with Bader charges (28 atoms, 120 k-points): 17 s on 16 vCPUs (Intel Xeon)."]}}